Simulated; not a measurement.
{"material": "F-43m InAs(100) on I4/mcm SrS₂(001)", "family": "junctions of semiconductors and insulators", "design": {"substrate": "SrS2", "film": "InAs", "fit": 1}, "method": "One abrupt interface between two stoichiometric slabs in vacuum, at 0 K, with the film strained to the substrate. Indices are on the axes of each space group's standard setting. Each crystal was relaxed beforehand in r²SCAN+rVV10 in VASP. The learned potential PET-MAD ranked its faces and endings, and with D3 chose the arrangement, and but for magnetic metals and some other magnets set the film's thinning and inner displacements and each slab's far face, which DFT holds as they are. r²SCAN+rVV10 in our DFT code (PAW, 480 eV, dipole correction) relaxed up to 6 Å on each side of the interface, and the same atoms of each slab alone, for up to three pairs of endings. The values are those of the pair with the highest work of separation less the cost of its two cuts, which is the potential's less what the bare slabs gain in DFT. Band edges are those of the unstrained bulk crystals in HSE06, plus any spin–orbit shift from r²SCAN in VASP, lined up by the atoms' potentials in each slab's middle, and followed to the interface along any field there.", "check_against_measurements": {"summary": "The valence offsets were compared with published measurements on 103 pairs, whatever face was measured, and the conduction offsets on 40, many of them derived from measured gaps. They were 0.91 and 0.93 eV off (root mean square). Half of the valence offsets were within 0.38 eV, but 19 missed by over 1 eV, and the worst by 3.9 eV. Sorted afterwards, those with a face that is said to be made neutral by a partly filled plane, or with a warning of a field, did no better than predicting no change, and those with a gap of over 6 eV were about 1.2 eV off. The work and the dipole are unchecked. About a fifth of the library was added after this comparison: most of its magnets, ordered alloys and semimetals, every crystal of over 24 atoms, and those with Pr, Nd or a noble gas.", "properties": {"valence offset": {"bar": "missed, with a mean error in a change of 0.92 eV, against a bar of 0.35 and 1.76 for predicting no change", "least_change_taken_as_resolved": "0.95 eV"}, "conduction offset": {"bar": "missed, with a mean error in a change of 0.70 eV, against a bar of 0.35 and 1.42 for predicting no change", "least_change_taken_as_resolved": "0.95 eV"}}}, "known_limit": "Our DFT code often warns that a k-mesh, which is shifted off Γ, lacks the crystal's symmetry. For 107 bulk crystals with that warning, the HSE06 gaps were within 0.1 eV of VASP's. Its effect on the slabs is untested.", "warnings": ["Nothing tests how far the two crystals would react in time, or whether this interface could be grown. Other faces, endings or oxygen contents can give very different values."], "caution": "Some of these results are doubtful; see the notes after them.", "substrate": {"formula": "SrS2", "space_group": "I4/mcm", "lattice_lengths_A": [6.103, 6.103, 7.635], "face": "(001)", "cells_in_the_ending": 1, "outer_planes_before_relaxing": "S₂, Sr₂ at 1.9 Å (the cut goes through a plane of S₄, and leaves it partly filled, with S₂)", "on_the_relaxed_bare_face": "each element's outermost atom lies at a depth of 0.0 Å for S and 1.6 Å for Sr", "hse06_gap_eV": 2.38, "r2scan_rvv10_gap_without_spin_orbit_coupling_eV": 1.68, "spin_orbit_coupling_included": true, "bare_ionisation_energy_eV": 6.42, "bare_electron_affinity_eV": 4.04}, "film": {"formula": "InAs", "space_group": "F-43m", "lattice_lengths_A": [6.088, 6.088, 6.088], "face": "(100)", "cells_in_the_ending": 2, "outer_planes_before_relaxing": "As, In₂ at 1.5 Å", "on_the_relaxed_bare_face": "each element's outermost atom lies at a depth of 0.0 Å for As and 1.9 Å for In", "note": "The lattice lengths are the unstrained crystal's, and the bare levels the strained film's.", "hse06_gap_eV": 0.29, "r2scan_rvv10_gap_without_spin_orbit_coupling_eV": 0.12, "spin_orbit_coupling_included": true, "bare_ionisation_energy_eV": 5.91, "bare_electron_affinity_eV": 5.62}, "fit": "2 cells of InAs(100) on 1 of SrS₂(001), with [001] along [010], in 37.2 Å² and 62 atoms; the film is strained by +0.2% and +0.2% in the plane and −0.2% along its normal", "values": {"valence_offset_eV": 0.28, "conduction_offset_eV": -1.8, "work_of_separation_J_per_m2": 1.86, "shortest_distance_across_A": 2.31, "interface_dipole_eV": -0.22, "alignment": "straddling (type I), with the lower conduction edge in InAs and the higher valence edge in InAs"}, "standard_errors": {}, "definitions": {"valence_offset_eV": "The film's valence edge less the substrate's.", "conduction_offset_eV": "The film's conduction edge less the substrate's.", "work_of_separation_J_per_m2": "The energy to part the interface into two relaxed slabs, with the film still strained.", "shortest_distance_across_A": "The shortest distance between an atom of the substrate and one of the film.", "interface_dipole_eV": "How far joining raises the film's levels against the substrate's, from where a common vacuum level puts them."}, "search": ["the learned potential PET-MAD, with D3's dispersion, relaxed 32 placings of 2 pairs of endings, and has a work of separation of 1.65 J/m² for this one", "SrS₂ ends, before relaxing and in one cell of its face, in S₂, Sr₂ at 1.9 Å (the cut goes through a plane of S₄, and leaves it partly filled, with S₂)", "InAs(100) is made neutral by a partly filled outer plane, and ends, before relaxing and in 2 cells of its face, in As, In₂ at 1.5 Å"], "other_endings": ["in the same DFT with InAs ending in In, As₂ at 1.5 Å, which ranks 1.05 J/m² behind: valence offset +1.97 eV, conduction offset −0.11 eV, dipole +0.34 eV and work of separation 0.46 J/m², with a bare ionisation energy of 4.79 eV for InAs and In–S nearest across (its joined cell's furthest atom, of In, moved 1.15 Å; less sure, for a rearranged bare slab)"], "bonding": "shortest distance across 2.31 Å (As–S, the film's atom first); contacts within 1.17 times their covalent radii and 0.7 Å of both atoms' shortest: As–S 2.7 per nm² at 2.31 Å, In–S 5.4 per nm² at 2.66 Å", "structure": {"cell_A": [[6.103, 0.0, 0.0], [0.0, 6.103, 0.0], [0.0, 0.0, 57.6]], "symbols": "S S Sr Sr S S S S Sr Sr S S S S Sr Sr S S S S Sr Sr S S S S Sr Sr S S As In In As As In In As As In In As As In In As As In In As As In In As As In In As As In In As", "substrate_atoms": 30, "positions_from_the_learned_potential_A": [[2.32, 0.74, 7.08], [3.79, 5.36, 7.08], [0.0, 6.1, 8.69], [3.06, 3.05, 8.7], [5.36, 3.8, 10.56], [0.74, 2.31, 10.55], [2.3, 5.36, 10.66], [3.8, 0.74, 10.65], [3.05, 3.05, 12.52], [0.0, 0.0, 12.52], [2.31, 0.74, 14.43], [3.79, 5.36, 14.43], [5.36, 2.31, 14.43], [0.74, 3.79, 14.43], [0.0, 0.0, 16.34], [3.05, 3.05, 16.34], [5.36, 3.79, 18.25], [0.74, 2.31, 18.25], [2.31, 5.36, 18.25], [3.79, 0.74, 18.25], [3.05, 3.05, 20.16], [0.0, 0.0, 20.16], [2.31, 0.75, 22.12], [3.8, 5.36, 22.12], [5.38, 2.33, 22.01], [0.77, 3.82, 22.06], [6.04, 0.11, 23.99], [3.16, 2.98, 23.99], [1.81, 4.86, 25.69], [3.97, 0.92, 26.12], [3.35, 0.3, 50.52], [2.19, 5.23, 48.6], [4.52, 1.46, 48.6], [3.35, 3.35, 47.16], [0.3, 0.3, 47.16], [1.81, 1.84, 45.62], [4.89, 4.85, 45.62], [3.36, 0.3, 44.11], [0.31, 3.35, 44.11], [1.83, 4.88, 42.59], [4.88, 1.83, 42.59], [3.36, 3.35, 41.07], [0.31, 0.3, 41.07], [1.83, 1.83, 39.56], [4.88, 4.88, 39.56], [3.36, 0.3, 38.04], [0.31, 3.35, 38.04], [1.83, 4.88, 36.52], [4.88, 1.83, 36.52], [3.36, 3.35, 35.0], [0.31, 0.3, 35.0], [1.83, 1.83, 33.48], [4.88, 4.88, 33.48], [3.36, 0.3, 31.96], [0.31, 3.35, 31.96], [1.83, 4.87, 30.49], [4.89, 1.83, 30.42], [3.29, 3.36, 28.95], [0.31, 0.23, 28.95], [1.81, 1.77, 27.44], [4.81, 4.88, 27.44], [0.18, 3.24, 25.79]], "relaxed_positions_A": [[2.32, 0.74, 7.08], [3.79, 5.36, 7.08], [0.0, 6.1, 8.69], [3.06, 3.05, 8.7], [5.36, 3.8, 10.56], [0.74, 2.31, 10.55], [2.3, 5.36, 10.66], [3.8, 0.74, 10.65], [3.05, 3.05, 12.52], [0.0, 0.0, 12.52], [2.31, 0.74, 14.43], [3.79, 5.36, 14.43], [5.36, 2.31, 14.43], [0.74, 3.79, 14.43], [0.0, 0.0, 16.34], [3.05, 3.05, 16.34], [5.36, 3.79, 18.25], [0.74, 2.31, 18.25], [2.31, 5.36, 18.25], [3.79, 0.74, 18.25], [3.05, 3.05, 20.16], [0.0, 0.0, 20.16], [2.31, 0.75, 22.11], [3.8, 5.36, 22.11], [5.37, 2.32, 22.0], [0.76, 3.81, 22.06], [6.05, 0.1, 23.99], [3.15, 3.0, 23.99], [1.83, 4.88, 25.72], [3.99, 0.94, 26.13], [3.34, 0.3, 50.52], [2.18, 5.23, 48.6], [4.52, 1.46, 48.6], [3.35, 3.34, 47.17], [0.3, 0.29, 47.16], [1.8, 1.84, 45.62], [4.89, 4.85, 45.62], [3.35, 0.3, 44.11], [0.3, 3.35, 44.11], [1.82, 4.87, 42.59], [4.88, 1.82, 42.59], [3.35, 3.35, 41.08], [0.3, 0.3, 41.08], [1.82, 1.82, 39.56], [4.88, 4.87, 39.56], [3.35, 0.3, 38.04], [0.3, 3.35, 38.04], [1.82, 4.87, 36.52], [4.88, 1.82, 36.52], [3.35, 3.35, 35.0], [0.3, 0.3, 35.0], [1.82, 1.82, 33.48], [4.88, 4.87, 33.48], [3.35, 0.3, 31.97], [0.3, 3.35, 31.97], [1.82, 4.87, 30.48], [4.88, 1.83, 30.42], [3.28, 3.35, 28.94], [0.3, 0.23, 28.94], [1.81, 1.75, 27.42], [4.8, 4.86, 27.42], [0.19, 3.25, 25.81]], "largest_force_eV_per_A": 0.023}, "notes_on_the_results": {"warnings": ["SrS₂'s bare levels, and so the dipole, are those of its partly filled plane, and may be far from a real surface's. So may the line-up, where the crystals hardly bond.", "InAs's bare levels, and so the dipole, are those of its partly filled plane, and may be far from a real surface's. So may the line-up, where the crystals hardly bond.", "r²SCAN all but closes InAs's gap, so its edges are less sure.", "The crystals have begun to react or mix, and the values include that. These atoms have lost at least half of their shortest bonds to their own crystal, and are bonded to the other: 1 S of SrS₂ (from S to As) and 1 S of SrS₂ (from S to In)."]}, "run_times": ["structure search with the learned potential PET-MAD and D3 (62 atoms): 193 s on 16 vCPUs (AMD EPYC).", "r²SCAN+rVV10 potentials and edges of a bulk crystal in our DFT code, 2 runs (2 to 6 atoms): 4 to 5 s each on 16 vCPUs (AMD EPYC).", "HSE06 band edges of a bulk crystal in our DFT code, 2 runs (2 to 6 atoms): 6 to 10 s each on 16 vCPUs (AMD EPYC).", "r²SCAN+rVV10 relaxation of a slab in our DFT code, 5 runs (30 to 62 atoms): 103 to 372 s each on 16 vCPUs (Intel Xeon).", "r²SCAN+rVV10 single point of a slab in our DFT code, 5 runs (30 to 62 atoms): 32 to 105 s each on 16 vCPUs (Intel Xeon)."]}